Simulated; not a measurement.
{"material": "C2/c Y₂MoO₆(100) on P4₂/nmc HfO₂(100)", "family": "junctions of semiconductors and insulators", "design": {"substrate": "HfO2 P4_2/nmc", "film": "Y2MoO6", "fit": 1}, "method": "One abrupt interface between two stoichiometric slabs in vacuum, at 0 K, with the film strained to the substrate. Indices are on the axes of each space group's standard setting. Each crystal was relaxed beforehand in r²SCAN+rVV10 in VASP. The learned potential PET-MAD ranked its faces and endings, and with D3 chose the arrangement, and but for magnetic metals and some other magnets set the film's thinning and inner displacements and each slab's far face, which DFT holds as they are. r²SCAN+rVV10 in our DFT code (PAW, 480 eV, dipole correction) relaxed up to 6 Å on each side of the interface, and the same atoms of each slab alone, for up to three pairs of endings. The values are those of the pair with the highest work of separation less the cost of its two cuts, which is the potential's less what the bare slabs gain in DFT. Band edges are those of the unstrained bulk crystals in HSE06, plus any spin–orbit shift from r²SCAN in VASP, lined up by the atoms' potentials in each slab's middle, and followed to the interface along any field there.", "check_against_measurements": {"summary": "The valence offsets were compared with published measurements on 103 pairs, whatever face was measured, and the conduction offsets on 40, many of them derived from measured gaps. They were 0.91 and 0.93 eV off (root mean square). Half of the valence offsets were within 0.38 eV, but 19 missed by over 1 eV, and the worst by 3.9 eV. Sorted afterwards, those with a face that is said to be made neutral by a partly filled plane, or with a warning of a field, did no better than predicting no change, and those with a gap of over 6 eV were about 1.2 eV off. The work and the dipole are unchecked. About a fifth of the library was added after this comparison: most of its magnets, ordered alloys and semimetals, every crystal of over 24 atoms, and those with Pr, Nd or a noble gas.", "properties": {"valence offset": {"bar": "missed, with a mean error in a change of 0.92 eV, against a bar of 0.35 and 1.76 for predicting no change", "least_change_taken_as_resolved": "0.95 eV"}, "conduction offset": {"bar": "missed, with a mean error in a change of 0.70 eV, against a bar of 0.35 and 1.42 for predicting no change", "least_change_taken_as_resolved": "0.95 eV"}}}, "warnings": ["Only those faces of Y₂MoO₆ that have small cells were tried, so it may have one of lower energy.", "Nothing tests how far the two crystals would react in time, or whether this interface could be grown. Other faces, endings or oxygen contents can give very different values."], "caution": "Some of these results are doubtful; see the notes after them.", "substrate": {"formula": "HfO2", "space_group": "P4_2/nmc", "lattice_lengths_A": [3.564, 3.564, 5.152], "face": "(100)", "cells_in_the_ending": 1, "outer_planes_before_relaxing": "HfO₂, HfO₂ at 1.8 Å", "on_the_relaxed_bare_face": "each element's outermost atom lies at a depth of 0.0 Å for O and 0.3 Å for Hf", "hse06_gap_eV": 6.3, "r2scan_rvv10_gap_without_spin_orbit_coupling_eV": 5.16, "spin_orbit_coupling_included": true, "bare_ionisation_energy_eV": 7.18, "bare_electron_affinity_eV": 0.88}, "film": {"formula": "Y2MoO6", "space_group": "C2/c", "lattice_lengths_A": [16.307, 10.98, 5.335], "face": "(100)", "cells_in_the_ending": 1, "outer_planes_before_relaxing": "O₄, Y₂Mo₂ at 1.1 Å, O₄ at 2.1 Å, O₄ at 2.5 Å", "on_the_relaxed_bare_face": "each element's outermost atom lies at a depth of 0.0 Å for O, 1.0 Å for Mo and 1.2 Å for Y", "note": "The lattice lengths are the unstrained crystal's, and the bare levels the strained film's.", "hse06_gap_eV": 3.33, "r2scan_rvv10_gap_without_spin_orbit_coupling_eV": 2.3, "spin_orbit_coupling_included": true, "bare_ionisation_energy_eV": 6.67, "bare_electron_affinity_eV": 3.34}, "fit": "1 cell of Y₂MoO₆(100) on 3 of HfO₂(100), with [001] along [001], in 55.1 Å² and 207 atoms; the film is strained by −2.6% and −3.4% in the plane and +2.3% along its normal", "values": {"valence_offset_eV": 0.99, "conduction_offset_eV": -1.98, "work_of_separation_J_per_m2": 1.74, "shortest_distance_across_A": 2.07, "interface_dipole_eV": 0.48, "alignment": "straddling (type I), with the lower conduction edge in Y₂MoO₆ and the higher valence edge in Y₂MoO₆"}, "standard_errors": {}, "definitions": {"valence_offset_eV": "The film's valence edge less the substrate's.", "conduction_offset_eV": "The film's conduction edge less the substrate's.", "work_of_separation_J_per_m2": "The energy to part the interface into two relaxed slabs, with the film still strained.", "shortest_distance_across_A": "The shortest distance between an atom of the substrate and one of the film.", "interface_dipole_eV": "How far joining raises the film's levels against the substrate's, from where a common vacuum level puts them."}, "search": ["the learned potential PET-MAD, with D3's dispersion, relaxed 32 placings, and has a work of separation of 1.77 J/m² for this one", "HfO₂ ends, before relaxing and in one cell of its face, in HfO₂, HfO₂ at 1.8 Å", "Y₂MoO₆ ends, before relaxing and in one cell of its face, in O₄, Y₂Mo₂ at 1.1 Å, O₄ at 2.1 Å, O₄ at 2.5 Å"], "other_endings": [], "bonding": "shortest distance across 2.07 Å (O–Hf, the film's atom first); contacts within 1.17 times their covalent radii and 0.7 Å of both atoms' shortest: O–Hf 3.6 per nm² at 2.07–2.14 Å, Y–O 5.4 per nm² at 2.19–2.97 Å", "structure": {"cell_A": [[0.0, 5.152, 0.0], [-10.693, 0.0, 0.0], [0.0, 0.0, 57.6]], "symbols": "Hf O O Hf O O Hf O O Hf O O Hf O O Hf O O Hf O O Hf O O Hf O O Hf O O Hf O O Hf O O Hf O O Hf O O Hf O O Hf O O Hf O O Hf O O Hf O O Hf O O Hf O O Hf O O Hf O O Hf O O Hf O O Hf O O Hf O O Hf O O Hf O O Hf O O Hf O O Hf O O Hf O O O O O O Y Y Mo Mo O O O O O O O O Y Y Y Y O O O O O O O O Mo Mo Y Y O O O O O O O O Y Y Mo Mo O O O O O O O O Y Y Y Y O O O O O O O O Mo Mo Y Y O O O O O O O O Y Y Mo Mo O O O O O O O O Y Y Y Y O O O O O O O O Mo Mo Y Y O O O O", "substrate_atoms": 99, "positions_from_the_learned_potential_A": [[-7.13, 2.05, 7.49], [-5.35, 0.91, 7.15], [-5.35, 3.34, 7.21], [-5.35, 4.68, 8.75], [-7.13, 0.69, 9.0], [-7.13, 3.31, 9.05], [-7.13, 2.52, 10.98], [-5.35, 1.57, 10.97], [-5.35, 4.14, 10.81], [-5.35, 0.0, 12.65], [-7.13, 1.04, 12.65], [-7.13, 3.61, 12.65], [-7.13, 2.58, 14.44], [-5.35, 1.54, 14.44], [-5.35, 4.11, 14.44], [-5.35, 0.0, 16.22], [-7.13, 1.04, 16.22], [-7.13, 3.61, 16.22], [-7.13, 2.58, 18.0], [-5.35, 1.54, 18.0], [-5.35, 4.11, 18.0], [-5.35, 0.0, 19.78], [-7.13, 1.04, 19.78], [-7.13, 3.61, 19.78], [-7.1, 2.61, 21.58], [-5.34, 1.61, 21.4], [-5.5, 4.15, 21.62], [-5.32, 4.86, 23.56], [-6.98, 1.02, 23.28], [-7.38, 3.64, 23.56], [-6.91, 2.18, 25.05], [-5.26, 1.02, 25.15], [-5.32, 3.5, 25.03], [-3.56, 2.05, 7.49], [-1.78, 0.91, 7.15], [-1.78, 3.34, 7.21], [-1.78, 4.68, 8.75], [-3.56, 0.69, 9.0], [-3.57, 3.31, 9.05], [-3.56, 2.52, 10.98], [-1.78, 1.57, 10.97], [-1.78, 4.14, 10.81], [-1.78, 0.0, 12.65], [-3.56, 1.04, 12.65], [-3.56, 3.61, 12.65], [-3.56, 2.58, 14.44], [-1.78, 1.54, 14.44], [-1.78, 4.11, 14.44], [-1.78, 0.0, 16.22], [-3.56, 1.04, 16.22], [-3.56, 3.61, 16.22], [-3.56, 2.58, 18.0], [-1.78, 1.54, 18.0], [-1.78, 4.11, 18.0], [-1.78, 0.0, 19.78], [-3.56, 1.04, 19.78], [-3.56, 3.61, 19.78], [-3.56, 2.5, 21.49], [-1.78, 1.62, 21.37], [-1.63, 4.15, 21.65], [-1.81, 4.89, 23.58], [-3.52, 0.93, 23.3], [-3.58, 3.53, 23.28], [-3.57, 2.29, 25.0], [-1.86, 1.0, 25.34], [-1.84, 3.51, 25.03], [-0.0, 2.05, 7.49], [-8.91, 0.91, 7.15], [-8.91, 3.34, 7.21], [-8.91, 4.68, 8.75], [-10.69, 0.69, 9.0], [-0.0, 3.31, 9.05], [-10.69, 2.52, 10.98], [-8.91, 1.57, 10.97], [-8.91, 4.14, 10.81], [-8.91, 0.0, 12.65], [0.0, 1.04, 12.65], [0.0, 3.61, 12.65], [0.0, 2.58, 14.44], [-8.91, 1.54, 14.44], [-8.91, 4.11, 14.44], [-8.91, 0.0, 16.22], [0.0, 1.04, 16.22], [0.0, 3.61, 16.22], [0.0, 2.58, 18.0], [-8.91, 1.54, 18.0], [-8.91, 4.11, 18.0], [-8.91, 0.0, 19.78], [0.0, 1.04, 19.78], [0.0, 3.61, 19.78], [-0.03, 2.62, 21.58], [-8.92, 1.52, 21.68], [-8.91, 4.1, 21.52], [-8.92, 0.1, 23.25], [-0.17, 1.01, 23.28], [-10.42, 3.65, 23.57], [-0.2, 2.22, 25.06], [-8.9, 1.43, 24.94], [-0.06, 2.42, 26.99], [-5.54, 3.25, 50.43], [-6.14, 0.67, 50.43], [-3.35, 5.04, 50.45], [-8.33, 2.46, 50.45], [-1.97, 1.29, 49.25], [-9.7, 3.86, 49.26], [-4.51, 4.16, 49.41], [-7.17, 1.58, 49.41], [-3.5, 2.86, 48.59], [-8.17, 0.27, 48.59], [-0.68, 2.77, 48.39], [-0.3, 0.19, 48.39], [-5.47, 4.9, 48.04], [-6.21, 2.33, 48.04], [-2.96, 0.33, 47.76], [-8.71, 2.9, 47.76], [-10.01, 1.44, 46.78], [-1.66, 4.02, 46.78], [-4.47, 1.5, 46.77], [-7.21, 4.07, 46.78], [-8.65, 0.13, 45.61], [-3.03, 2.73, 45.61], [-6.14, 0.61, 45.46], [-5.55, 3.19, 45.48], [-0.3, 2.78, 45.37], [-0.69, 0.2, 45.37], [-8.2, 2.65, 45.09], [-3.47, 0.09, 45.08], [-7.33, 1.27, 44.32], [-4.35, 3.86, 44.33], [-9.93, 4.19, 44.1], [-1.75, 1.61, 44.1], [-8.06, 0.09, 43.14], [-3.65, 2.67, 43.15], [-6.35, 2.08, 43.04], [-5.32, 4.66, 43.04], [-10.67, 0.75, 42.58], [-1.01, 3.32, 42.58], [-8.97, 2.74, 42.48], [-2.68, 0.16, 42.48], [-7.09, 3.79, 41.52], [-4.59, 1.21, 41.52], [-9.7, 1.56, 41.3], [-1.98, 4.12, 41.3], [-8.83, 0.19, 40.54], [-2.87, 2.74, 40.54], [-6.04, 0.04, 40.29], [-5.65, 2.61, 40.29], [-0.19, 2.18, 40.12], [-0.8, 4.77, 40.13], [-8.38, 2.7, 40.02], [-3.31, 0.12, 40.03], [-4.68, 3.93, 38.85], [-7.0, 1.36, 38.85], [-9.75, 3.94, 38.85], [-1.94, 1.35, 38.85], [-3.3, 2.59, 37.68], [-8.38, 0.03, 37.67], [-0.81, 3.11, 37.58], [-0.19, 0.52, 37.58], [-5.64, 0.1, 37.41], [-6.04, 2.68, 37.41], [-2.86, 5.11, 37.17], [-8.82, 2.56, 37.16], [-1.99, 3.74, 36.4], [-9.7, 1.17, 36.41], [-4.59, 1.5, 36.18], [-7.1, 4.08, 36.18], [-2.71, 2.55, 35.22], [-9.0, 5.14, 35.23], [-1.01, 4.55, 35.12], [-10.67, 1.97, 35.12], [-5.33, 3.22, 34.66], [-6.35, 0.63, 34.66], [-3.62, 0.05, 34.56], [-8.02, 2.62, 34.56], [-1.75, 1.11, 33.6], [-9.93, 3.68, 33.6], [-4.35, 4.02, 33.39], [-7.33, 1.43, 33.38], [-3.46, 2.67, 32.6], [-8.21, 0.05, 32.64], [-0.69, 2.51, 32.41], [-0.32, 5.07, 32.35], [-5.54, 4.66, 32.21], [-6.13, 2.07, 32.21], [-3.06, 0.05, 32.08], [-8.64, 2.58, 32.12], [-10.0, 1.23, 30.98], [-1.68, 3.83, 30.96], [-4.42, 1.26, 30.86], [-7.23, 3.78, 30.94], [-8.63, 5.0, 29.85], [-3.05, 2.51, 29.72], [-6.19, 0.42, 29.62], [-5.55, 2.97, 29.59], [-0.38, 2.55, 29.68], [-0.67, 5.12, 29.34], [-8.34, 2.32, 29.29], [-3.42, 5.06, 29.07], [-7.45, 0.96, 28.45], [-4.4, 3.69, 28.39], [-9.87, 3.82, 28.44], [-1.73, 1.5, 28.3], [-8.24, 4.98, 27.33], [-3.56, 2.6, 27.12], [-6.88, 2.05, 27.11], [-5.45, 4.57, 27.39]], "relaxed_positions_A": [[-7.13, 2.05, 7.49], [-5.35, 0.91, 7.15], [-5.35, 3.34, 7.21], [-5.35, 4.68, 8.75], [-7.13, 0.69, 9.0], [-7.13, 3.31, 9.05], [-7.13, 2.52, 10.98], [-5.35, 1.57, 10.97], [-5.35, 4.14, 10.81], [-5.35, 0.0, 12.65], [-7.13, 1.04, 12.65], [-7.13, 3.61, 12.65], [-7.13, 2.58, 14.44], [-5.35, 1.54, 14.44], [-5.35, 4.11, 14.44], [-5.35, 0.0, 16.22], [-7.13, 1.04, 16.22], [-7.13, 3.61, 16.22], [-7.13, 2.58, 18.0], [-5.35, 1.54, 18.0], [-5.35, 4.11, 18.0], [-5.35, 0.0, 19.78], [-7.13, 1.04, 19.78], [-7.13, 3.61, 19.78], [-7.1, 2.61, 21.58], [-5.34, 1.6, 21.41], [-5.5, 4.14, 21.62], [-5.31, 4.86, 23.56], [-6.98, 1.01, 23.27], [-7.39, 3.64, 23.57], [-6.91, 2.17, 25.04], [-5.26, 1.0, 25.16], [-5.31, 3.48, 25.02], [-3.56, 2.05, 7.49], [-1.78, 0.91, 7.15], [-1.78, 3.34, 7.21], [-1.78, 4.68, 8.75], [-3.56, 0.69, 9.0], [-3.57, 3.31, 9.05], [-3.56, 2.52, 10.98], [-1.78, 1.57, 10.97], [-1.78, 4.14, 10.81], [-1.78, 0.0, 12.65], [-3.56, 1.04, 12.65], [-3.56, 3.61, 12.65], [-3.56, 2.58, 14.44], [-1.78, 1.54, 14.44], [-1.78, 4.11, 14.44], [-1.78, 0.0, 16.22], [-3.56, 1.04, 16.22], [-3.56, 3.61, 16.22], [-3.56, 2.58, 18.0], [-1.78, 1.54, 18.0], [-1.78, 4.11, 18.0], [-1.78, 0.0, 19.78], [-3.56, 1.04, 19.78], [-3.56, 3.61, 19.78], [-3.56, 2.5, 21.49], [-1.78, 1.63, 21.36], [-1.63, 4.16, 21.65], [-1.81, 4.87, 23.59], [-3.51, 0.93, 23.3], [-3.57, 3.53, 23.29], [-3.58, 2.28, 24.99], [-1.85, 0.98, 25.35], [-1.84, 3.49, 25.03], [-0.0, 2.05, 7.49], [-8.91, 0.91, 7.15], [-8.91, 3.34, 7.21], [-8.91, 4.68, 8.75], [-10.69, 0.69, 9.0], [-0.0, 3.31, 9.05], [-10.69, 2.52, 10.98], [-8.91, 1.57, 10.97], [-8.91, 4.14, 10.81], [-8.91, 0.0, 12.65], [0.0, 1.04, 12.65], [0.0, 3.61, 12.65], [0.0, 2.58, 14.44], [-8.91, 1.54, 14.44], [-8.91, 4.11, 14.44], [-8.91, 0.0, 16.22], [0.0, 1.04, 16.22], [0.0, 3.61, 16.22], [0.0, 2.58, 18.0], [-8.91, 1.54, 18.0], [-8.91, 4.11, 18.0], [-8.91, 0.0, 19.78], [0.0, 1.04, 19.78], [0.0, 3.61, 19.78], [-0.03, 2.62, 21.58], [-8.91, 1.53, 21.67], [-8.91, 4.1, 21.53], [-8.92, 0.1, 23.25], [-0.18, 1.02, 23.26], [-10.42, 3.66, 23.58], [-0.2, 2.21, 25.04], [-8.9, 1.42, 24.93], [-0.05, 2.42, 26.98], [-5.54, 3.24, 50.41], [-6.14, 0.66, 50.41], [-3.36, 5.03, 50.43], [-8.33, 2.44, 50.43], [-1.98, 1.28, 49.23], [-9.71, 3.85, 49.24], [-4.52, 4.14, 49.39], [-7.18, 1.56, 49.39], [-3.51, 2.84, 48.57], [-8.17, 0.26, 48.57], [-0.68, 2.76, 48.37], [-0.31, 0.18, 48.37], [-5.47, 4.89, 48.02], [-6.22, 2.31, 48.02], [-2.97, 0.32, 47.74], [-8.72, 2.88, 47.74], [-10.02, 1.43, 46.76], [-1.67, 4.01, 46.76], [-4.48, 1.48, 46.75], [-7.22, 4.06, 46.76], [-8.66, 0.12, 45.59], [-3.04, 2.71, 45.59], [-6.14, 0.6, 45.44], [-5.55, 3.18, 45.46], [-0.3, 2.77, 45.35], [-0.7, 0.19, 45.35], [-8.21, 2.63, 45.07], [-3.48, 0.08, 45.06], [-7.34, 1.26, 44.3], [-4.36, 3.85, 44.31], [-9.94, 4.18, 44.08], [-1.76, 1.6, 44.08], [-8.06, 0.07, 43.12], [-3.66, 2.66, 43.12], [-6.36, 2.07, 43.02], [-5.33, 4.64, 43.02], [-10.68, 0.74, 42.56], [-1.01, 3.31, 42.56], [-8.98, 2.73, 42.46], [-2.69, 0.14, 42.45], [-7.1, 3.78, 41.5], [-4.59, 1.2, 41.5], [-9.7, 1.54, 41.28], [-1.99, 4.11, 41.28], [-8.84, 0.17, 40.52], [-2.87, 2.73, 40.52], [-6.05, 0.03, 40.27], [-5.65, 2.6, 40.27], [-0.19, 2.17, 40.1], [-0.81, 4.76, 40.11], [-8.39, 2.69, 40.0], [-3.31, 0.11, 40.01], [-4.69, 3.92, 38.83], [-7.01, 1.35, 38.83], [-9.76, 3.93, 38.83], [-1.94, 1.34, 38.83], [-3.31, 2.58, 37.66], [-8.39, 0.01, 37.65], [-0.81, 3.09, 37.56], [-0.2, 0.5, 37.56], [-5.65, 0.09, 37.39], [-6.04, 2.67, 37.39], [-2.86, 5.1, 37.15], [-8.82, 2.54, 37.14], [-1.99, 3.72, 36.38], [-9.71, 1.16, 36.39], [-4.6, 1.49, 36.16], [-7.1, 4.07, 36.16], [-2.72, 2.54, 35.2], [-9.01, 5.13, 35.21], [-1.02, 4.53, 35.1], [-10.68, 1.96, 35.1], [-5.34, 3.2, 34.64], [-6.36, 0.62, 34.64], [-3.63, 0.04, 34.54], [-8.03, 2.61, 34.54], [-1.76, 1.09, 33.58], [-9.94, 3.67, 33.58], [-4.36, 4.01, 33.36], [-7.34, 1.42, 33.36], [-3.46, 2.66, 32.58], [-8.22, 0.04, 32.62], [-0.69, 2.5, 32.39], [-0.33, 5.05, 32.34], [-5.55, 4.66, 32.2], [-6.13, 2.06, 32.2], [-3.07, 0.04, 32.06], [-8.64, 2.56, 32.1], [-10.01, 1.22, 30.96], [-1.69, 3.82, 30.94], [-4.43, 1.24, 30.84], [-7.23, 3.76, 30.92], [-8.64, 4.99, 29.84], [-3.06, 2.49, 29.7], [-6.19, 0.4, 29.6], [-5.57, 2.94, 29.58], [-0.4, 2.55, 29.66], [-0.68, 5.11, 29.33], [-8.36, 2.31, 29.29], [-3.44, 5.05, 29.05], [-7.46, 0.95, 28.44], [-4.41, 3.67, 28.38], [-9.88, 3.82, 28.43], [-1.73, 1.49, 28.27], [-8.27, 4.98, 27.33], [-3.55, 2.59, 27.11], [-6.9, 2.05, 27.11], [-5.47, 4.52, 27.37]], "largest_force_eV_per_A": 0.014}, "notes_on_the_results": {"warnings": ["In the slab of Y₂MoO₆, the elements' potentials have shifted from the bulk's by amounts that differ by 0.29 eV, and their mean places its edges.", "The joined cell has rearranged, moving an atom of O in HfO₂ by 3.1 Å, and another search could end elsewhere.", "The crystals have begun to react or mix, and the values include that. These atoms have lost at least half of their shortest bonds to their own crystal, and are bonded to the other: 1 O of HfO₂ (from Hf to Y)."]}, "run_times": ["structure search with the learned potential PET-MAD and D3 (207 atoms): 775 s on 16 vCPUs (AMD EPYC).", "r²SCAN+rVV10 potentials and edges of a bulk crystal in our DFT code, 2 runs (6 to 36 atoms): 4 to 29 s each on 16 vCPUs (AMD EPYC, Intel Xeon).", "HSE06 band edges of a bulk crystal in our DFT code (6 atoms): 7 s on 16 vCPUs (AMD EPYC).", "HSE06 band edges of a bulk crystal in our DFT code (36 atoms): 14 s on 60 vCPUs (AMD EPYC).", "r²SCAN+rVV10 relaxation of a slab in our DFT code, 3 runs (99 to 207 atoms): 131 to 1,388 s each on 16 vCPUs (AMD EPYC, Intel Xeon).", "r²SCAN+rVV10 single point of a slab in our DFT code, 3 runs (99 to 207 atoms): 77 to 372 s each on 16 vCPUs (AMD EPYC, Intel Xeon)."]}